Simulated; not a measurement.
{"material": "Pm-3m ScAl₃(100) on F-43m AlSb(100)", "family": "metals on semiconductors and insulators", "design": {"substrate": "AlSb", "film": "ScAl3", "fit": 1}, "method": "One abrupt interface between two stoichiometric slabs in vacuum, at 0 K, with the film strained to the substrate. Indices are on the axes of each space group's standard setting. Each crystal was relaxed beforehand in r²SCAN+rVV10 in VASP. The learned potential PET-MAD ranked its faces and endings, and with D3 chose the arrangement, and but for magnetic metals and some other magnets set the film's thinning and inner displacements and each slab's far face, which DFT holds as they are. r²SCAN+rVV10 in our DFT code (PAW, 480 eV, dipole correction) relaxed up to 6 Å on each side of the interface, and the same atoms of each slab alone, for up to three pairs of endings. The values are those of the pair with the highest work of separation less the cost of its two cuts, which is the potential's less what the bare slabs gain in DFT. Band edges are those of the unstrained bulk crystals in HSE06, plus any spin–orbit shift from r²SCAN in VASP, lined up by the atoms' potentials in each slab's middle, and followed to the interface along any field there.", "check_against_measurements": {"summary": "The barriers were compared with published measurements on 249 pairs, whatever face was measured and with a pair's two barriers related by its measured gap, and were 0.45 eV off for electrons and 0.53 for holes (root mean square), with the largest misses on wide gaps. Their differences between two substrates under one metal beat predicting none, though for electrons only narrowly without the gaps of over 5 eV, but those between two metals on one substrate didn't: they were 0.44 eV off against 0.38, though 70% of those measured at 0.2 eV or more had the right sign. The works were compared with those of 62 pairs, mostly from liquid drops on ceramics or glass and then raised by 28% (the median by which the solid metals' calculated surface energies exceed their liquids' measured surface tensions), and were 0.76 J/m² too high on average, most of all on nitrides, SiC and diamond, and their differences were worse than predicting none (1.04 against 0.54 J/m²). The dipole is unchecked. Where two metals' barriers were calculated to differ by 0.65 eV or more, the measured difference was typically a third of that, so a ranking of metals is the calculation's, and may not hold in real contacts. The 25 electron barriers that were calculated at 0.6 eV or less, with 1.5 eV or more for holes, were 0.5 eV too low on average. About a fifth of the library was added after this comparison: most of its magnets, ordered alloys and semimetals, every crystal of over 24 atoms, and those with Pr, Nd or a noble gas. Eleven electron barriers with those metals, seven of them Cr's, were then 0.77 eV off, or 0.43 without Cr on BN, which was 2.2 eV too low. Three more were stopped unfinished.", "properties": {"electron barrier": {"bar": "missed, with an error in a change of substrate of 0.63 eV, against a bar of 0.40 and 1.31 for predicting no change", "least_change_taken_as_resolved": "0.65 eV"}, "hole barrier": {"bar": "missed, with an error in a change of substrate of 0.80 eV, against a bar of 0.40 and 1.71 for predicting no change", "least_change_taken_as_resolved": "0.8 eV"}}, "failed": {"a barrier's change between two metals on one substrate": "an error of 0.44 eV, against a bar of 0.40 and 0.38 for predicting no change", "work of separation": "an error in a change of 1.04 J/m², against a bar of 0.45 and 0.54 for predicting no change"}}, "known_limit": "Against measurements of liquid metals on crystals with a gap, this method's works of separation did worse than predicting no change. They are those of ideal, clean faces, and can be many times the measured ones, above all on diamond, SiC and nitrides. Our DFT code often warns that a k-mesh, which is shifted off Γ, lacks the crystal's symmetry. For 107 bulk crystals with that warning, the HSE06 gaps were within 0.1 eV of VASP's. Its effect on the slabs is untested.", "warnings": ["Nothing tests how far the two crystals would react in time, or whether this interface could be grown. Other faces, endings or oxygen contents can give very different values."], "caution": "Some of these results are doubtful; see the notes after them.", "substrate": {"formula": "AlSb", "space_group": "F-43m", "lattice_lengths_A": [6.165, 6.165, 6.165], "face": "(100)", "cells_in_the_ending": 2, "outer_planes_before_relaxing": "Al, Sb₂ at 1.5 Å", "on_the_relaxed_bare_face": "each element's outermost atom lies at a depth of 0.0 Å for Sb and 0.4 Å for Al", "hse06_gap_eV": 1.55, "r2scan_rvv10_gap_without_spin_orbit_coupling_eV": 1.45, "spin_orbit_coupling_included": true, "bare_ionisation_energy_eV": 5.19, "bare_electron_affinity_eV": 3.63}, "film": {"formula": "ScAl3", "space_group": "Pm-3m", "lattice_lengths_A": [4.079, 4.079, 4.079], "face": "(100)", "cells_in_the_ending": 1, "outer_planes_before_relaxing": "ScAl, Al₂ at 2.0 Å", "on_the_relaxed_bare_face": "each element's outermost atom lies at a depth of 0.0 Å for Sc and 0.1 Å for Al", "note": "The lattice lengths are the unstrained crystal's, and the bare levels the strained film's.", "bare_work_function_eV": 3.82}, "fit": "9 cells of ScAl₃(100) on 8 of AlSb(100), with [001] along [001], in 152.0 Å² and 236 atoms; the film is strained by +0.8% and +0.8% in the plane and −0.3% along its normal", "values": {"electron_barrier_eV": 1.03, "hole_barrier_eV": 0.52, "work_of_separation_J_per_m2": 1.33, "shortest_distance_across_A": 2.73, "interface_dipole_eV": -0.85}, "standard_errors": {}, "definitions": {"electron_barrier_eV": "The substrate's conduction edge less the Fermi level.", "hole_barrier_eV": "The Fermi level less the substrate's valence edge.", "work_of_separation_J_per_m2": "The energy to part the interface into two relaxed slabs, with the film still strained.", "shortest_distance_across_A": "The shortest distance between an atom of the substrate and one of the film.", "interface_dipole_eV": "How far joining raises the film's levels against the substrate's, from where a common vacuum level puts them."}, "search": ["the learned potential PET-MAD, with D3's dispersion, relaxed 32 placings of 4 pairs of endings, and has a work of separation of 1.41 J/m² for this one", "AlSb(100) is made neutral by a partly filled outer plane, and ends, before relaxing and in 2 cells of its face, in Al, Sb₂ at 1.5 Å", "ScAl₃ ends, before relaxing and in one cell of its face, in ScAl, Al₂ at 2.0 Å"], "other_endings": ["in the same DFT with AlSb ending in Sb, Al₂ at 1.5 Å and ScAl₃ ending in Al₂, ScAl at 2.0 Å, which ranks 0.10 J/m² behind: electron barrier 1.19 eV, hole barrier 0.37 eV, dipole −0.83 eV and work of separation 1.57 J/m², with a bare ionisation energy of 5.67 eV for AlSb, a bare work function of 4.46 eV for ScAl₃ and Al–Sb nearest across (its joined cell's furthest atom, of Sb, moved 1.32 Å; less sure, for a field in a slab, states deep in a bare slab's gap and a rearranged joined cell)", "in the same DFT with ScAl₃ ending in Al₂, ScAl at 2.0 Å, which ranks 0.11 J/m² behind: electron barrier 0.91 eV, hole barrier 0.64 eV, dipole −0.08 eV and work of separation 1.26 J/m², with a bare work function of 4.46 eV for ScAl₃ and Al–Al nearest across (its joined cell's furthest atom, of Al, moved 1.20 Å; less sure, for states deep in a bare slab's gap, a rearranged joined cell and a rearranged bare slab)"], "bonding": "shortest distance across 2.73 Å (Al–Sb, the film's atom first); contacts within 1.17 times their covalent radii and 0.7 Å of both atoms' shortest: Al–Sb 3.3 per nm² at 2.73–3.03 Å, Al–Al 0.7 per nm² at 2.79 Å, Sc–Al 5.3 per nm² at 2.81–2.98 Å, Sc–Sb 7.9 per nm² at 2.84–3.18 Å", "structure": {"cell_A": [[8.719, 8.719, 0.0], [-8.719, 8.719, 0.0], [0.0, 0.0, 48.0]], "symbols": "Al Sb Sb Al Al Sb Sb Al Al Sb Sb Al Al Sb Sb Al Al Sb Sb Al Al Sb Sb Al Al Sb Sb Al Al Sb Sb Al Al Sb Sb Al Al Sb Sb Al Al Sb Sb Al Al Sb Sb Al Al Sb Sb Al Al Sb Sb Al Al Sb Sb Al Al Sb Sb Al Al Sb Sb Al Al Sb Sb Al Al Sb Sb Al Al Sb Sb Al Al Sb Sb Al Al Sb Sb Al Al Sb Sb Al Al Sb Sb Al Al Sb Sb Al Al Sb Sb Al Al Sb Sb Al Al Sb Sb Al Al Sb Sb Al Al Sb Sb Al Al Sb Sb Al Al Sb Sb Al Al Al Sc Al Al Al Sc Al Al Al Sc Al Al Al Sc Al Al Al Sc Al Al Al Sc Al Al Al Sc Al Al Al Sc Al Al Al Sc Al Al Al Sc Al Al Al Sc Al Al Al Sc Al Al Al Sc Al Al Al Sc Al Al Al Sc Al Al Al Sc Al Al Al Sc Al Al Al Sc Al Al Al Sc Al Al Al Sc Al Al Al Sc Al Al Al Sc Al Al Al Sc Al Al Al Sc Al Al Al Sc Al Al Al Sc Al Al Al Sc Al", "substrate_atoms": 128, "positions_from_the_learned_potential_A": [[0.01, 0.04, 7.65], [1.92, 4.37, 6.91], [-1.9, 4.37, 6.91], [-6.52, 10.91, 8.49], [-2.18, 2.19, 8.49], [0.01, 2.14, 10.09], [0.01, 6.58, 10.09], [-8.72, 8.72, 11.62], [-0.0, 4.36, 11.62], [2.18, 4.36, 13.16], [-2.18, 4.36, 13.16], [2.18, 2.18, 14.71], [-2.18, 2.18, 14.71], [-0.0, 2.18, 16.25], [0.0, 6.54, 16.25], [-8.72, 8.72, 17.79], [-0.0, 4.36, 17.79], [2.18, 4.36, 19.33], [-2.18, 4.36, 19.33], [2.18, 2.18, 20.87], [-2.18, 2.18, 20.87], [-0.0, 2.18, 22.41], [-0.0, 6.54, 22.41], [-8.72, 8.72, 23.95], [-0.0, 4.36, 23.95], [2.17, 4.36, 25.49], [-2.19, 4.35, 25.51], [-6.54, 10.8, 26.95], [6.49, 10.81, 26.94], [-0.04, 2.06, 28.51], [-0.02, 6.93, 28.42], [1.15, 4.55, 28.99], [-4.35, 4.4, 7.65], [-2.44, 8.73, 6.91], [-6.26, 8.73, 6.91], [-2.16, 6.55, 8.49], [-6.54, 6.55, 8.49], [-4.35, 6.5, 10.09], [-4.35, 10.94, 10.09], [-4.36, 4.36, 11.62], [-4.36, 8.72, 11.62], [-2.18, 8.72, 13.16], [-6.54, 8.72, 13.16], [-2.18, 6.54, 14.71], [-6.54, 6.54, 14.71], [-4.36, 6.54, 16.25], [-4.36, 10.9, 16.25], [-4.36, 4.36, 17.79], [-4.36, 8.72, 17.79], [-2.18, 8.72, 19.33], [-6.54, 8.72, 19.33], [-2.18, 6.54, 20.87], [-6.54, 6.54, 20.87], [-4.36, 6.54, 22.41], [-4.36, 10.9, 22.41], [-4.36, 4.36, 23.95], [-4.36, 8.72, 23.95], [-2.2, 8.63, 25.43], [-6.55, 8.66, 25.44], [-2.35, 6.52, 27.12], [-6.17, 6.61, 27.15], [-4.27, 4.69, 28.78], [-4.34, 10.33, 28.55], [-4.25, 7.51, 28.74], [4.37, 4.4, 7.65], [6.27, 8.73, 6.91], [2.46, 8.73, 6.91], [-2.16, 15.27, 8.49], [2.18, 6.55, 8.49], [4.37, 6.5, 10.09], [4.37, 10.94, 10.09], [4.36, 4.36, 11.62], [4.36, 8.72, 11.62], [6.54, 8.72, 13.16], [2.18, 8.72, 13.16], [6.54, 6.54, 14.71], [2.18, 6.54, 14.71], [4.36, 6.54, 16.25], [4.36, 10.9, 16.25], [4.36, 4.36, 17.79], [4.36, 8.72, 17.79], [6.54, 8.72, 19.33], [2.18, 8.72, 19.33], [6.54, 6.54, 20.87], [2.18, 6.54, 20.87], [4.36, 6.54, 22.41], [4.36, 10.9, 22.41], [4.36, 4.36, 23.95], [4.36, 8.72, 23.95], [6.57, 8.59, 25.51], [2.19, 8.71, 25.43], [6.46, 6.59, 27.4], [2.31, 6.59, 27.06], [4.01, 4.69, 28.6], [4.29, 10.31, 28.53], [4.29, 7.49, 28.72], [0.01, 8.76, 7.65], [1.92, 13.09, 6.91], [-1.9, 13.09, 6.91], [2.2, 10.91, 8.49], [-2.18, 10.91, 8.49], [0.01, 10.86, 10.09], [0.01, 15.3, 10.09], [-0.0, 8.72, 11.62], [-0.0, 13.08, 11.62], [2.18, 13.08, 13.16], [-2.18, 13.08, 13.16], [2.18, 10.9, 14.71], [-2.18, 10.9, 14.71], [-0.0, 10.9, 16.25], [-0.0, 15.26, 16.25], [-0.0, 8.72, 17.79], [-0.0, 13.08, 17.79], [2.18, 13.08, 19.33], [-2.18, 13.08, 19.33], [2.18, 10.9, 20.87], [-2.18, 10.9, 20.87], [-0.0, 10.9, 22.41], [-0.0, 15.26, 22.41], [-0.0, 8.72, 23.95], [-0.0, 13.08, 23.95], [2.2, 13.16, 25.54], [-2.19, 13.16, 25.59], [2.18, 10.9, 26.92], [-2.23, 10.82, 26.89], [-0.03, 10.77, 28.43], [0.31, 15.69, 28.58], [-1.18, 13.26, 28.9], [-4.38, 7.49, 41.09], [-4.38, 4.58, 41.09], [-5.83, 6.03, 39.0], [-2.92, 6.03, 39.06], [-4.38, 7.49, 36.98], [-4.38, 4.58, 36.98], [-5.84, 6.04, 34.97], [-2.94, 6.03, 34.96], [-4.4, 7.46, 32.89], [-4.38, 4.6, 32.87], [-5.95, 6.06, 30.77], [-2.96, 6.08, 30.88], [-1.47, 10.39, 41.09], [-1.47, 7.49, 41.09], [-2.93, 8.94, 39.0], [-0.02, 8.94, 39.06], [-1.47, 10.39, 36.98], [-1.47, 7.48, 36.98], [-2.94, 8.94, 34.96], [-0.02, 8.94, 34.97], [-1.5, 10.38, 32.95], [-1.52, 7.52, 32.94], [-2.93, 8.98, 30.87], [-0.02, 8.93, 30.92], [1.44, 13.3, 41.09], [1.44, 10.39, 41.09], [-0.02, 11.84, 39.0], [2.89, 11.84, 39.06], [1.44, 13.3, 36.98], [1.44, 10.39, 36.98], [-0.01, 11.85, 34.96], [2.91, 11.85, 34.95], [1.47, 13.32, 32.94], [1.46, 10.37, 32.94], [-0.01, 11.81, 31.06], [2.9, 11.89, 30.96], [-1.47, 4.58, 41.09], [-1.47, 1.68, 41.09], [-2.93, 3.12, 39.0], [-0.02, 3.13, 39.06], [-1.47, 4.58, 36.98], [-1.47, 1.67, 36.98], [-2.92, 3.12, 34.95], [-0.02, 3.12, 34.94], [-1.54, 4.57, 32.93], [-1.47, 1.65, 32.88], [-2.88, 3.09, 30.81], [0.02, 3.18, 31.09], [1.44, 7.49, 41.09], [1.44, 4.58, 41.09], [-0.02, 6.03, 39.0], [2.89, 6.03, 39.06], [1.44, 7.49, 36.98], [1.44, 4.58, 36.98], [-0.03, 6.03, 34.94], [2.9, 6.04, 34.97], [1.48, 7.52, 32.95], [1.5, 4.59, 32.99], [-0.03, 6.06, 31.11], [2.87, 6.1, 30.93], [4.34, 10.39, 41.09], [4.34, 7.49, 41.09], [2.89, 8.94, 39.0], [5.8, 8.94, 39.06], [4.34, 10.39, 36.98], [4.34, 7.48, 36.98], [2.91, 8.95, 34.96], [5.8, 8.94, 34.93], [4.37, 10.4, 32.87], [4.37, 7.48, 32.89], [2.9, 8.97, 30.86], [5.81, 8.87, 30.93], [1.44, 1.67, 41.09], [-7.28, 7.49, 41.09], [-0.02, 0.22, 39.0], [-5.83, 8.94, 39.06], [1.44, 1.67, 36.98], [-7.28, 7.48, 36.98], [-0.02, 0.22, 34.95], [-5.83, 8.93, 34.94], [1.43, 1.67, 32.9], [-7.29, 7.48, 32.9], [-0.01, 0.2, 30.82], [-5.83, 8.9, 30.94], [4.34, 4.58, 41.09], [-4.38, 10.39, 41.09], [2.89, 3.12, 39.0], [-2.92, 11.84, 39.06], [4.34, 4.58, 36.98], [-4.38, 10.39, 36.98], [2.9, 3.12, 34.96], [-2.93, 11.85, 34.96], [4.34, 4.61, 32.89], [-4.39, 10.38, 32.9], [2.91, 3.12, 30.9], [-2.9, 11.87, 30.96], [7.25, 7.49, 41.09], [-1.47, 13.3, 41.09], [5.79, 6.03, 39.0], [-0.02, 14.75, 39.06], [7.25, 7.49, 36.98], [-1.47, 13.3, 36.98], [5.79, 6.04, 34.98], [-0.02, 14.76, 34.94], [7.23, 7.47, 32.89], [-1.53, 13.3, 32.98], [5.79, 5.99, 30.75], [-0.07, 14.67, 31.1]], "relaxed_positions_A": [[0.01, 0.04, 7.65], [1.92, 4.37, 6.91], [-1.9, 4.37, 6.91], [-6.52, 10.91, 8.49], [-2.18, 2.19, 8.49], [0.01, 2.14, 10.09], [0.01, 6.58, 10.09], [-8.72, 8.72, 11.62], [0.0, 4.36, 11.62], [2.18, 4.36, 13.16], [-2.18, 4.36, 13.16], [2.18, 2.18, 14.71], [-2.18, 2.18, 14.71], [0.0, 2.18, 16.25], [0.0, 6.54, 16.25], [-8.72, 8.72, 17.79], [0.0, 4.36, 17.79], [2.18, 4.36, 19.33], [-2.18, 4.36, 19.33], [2.18, 2.18, 20.87], [-2.18, 2.18, 20.87], [0.0, 2.18, 22.41], [0.0, 6.54, 22.41], [-8.72, 8.72, 23.95], [0.0, 4.36, 23.95], [2.2, 4.36, 25.5], [-2.2, 4.38, 25.54], [-6.52, 10.79, 26.96], [6.5, 10.82, 26.96], [-0.01, 2.09, 28.54], [0.01, 6.98, 28.43], [1.16, 4.61, 29.03], [-4.35, 4.4, 7.65], [-2.44, 8.73, 6.91], [-6.26, 8.73, 6.91], [-2.16, 6.55, 8.49], [-6.54, 6.55, 8.49], [-4.35, 6.5, 10.09], [-4.35, 10.94, 10.09], [-4.36, 4.36, 11.62], [-4.36, 8.72, 11.62], [-2.18, 8.72, 13.16], [-6.54, 8.72, 13.16], [-2.18, 6.54, 14.71], [-6.54, 6.54, 14.71], [-4.36, 6.54, 16.25], [-4.36, 10.9, 16.25], [-4.36, 4.36, 17.79], [-4.36, 8.72, 17.79], [-2.18, 8.72, 19.33], [-6.54, 8.72, 19.33], [-2.18, 6.54, 20.87], [-6.54, 6.54, 20.87], [-4.36, 6.54, 22.41], [-4.36, 10.9, 22.41], [-4.36, 4.36, 23.95], [-4.36, 8.72, 23.95], [-2.2, 8.65, 25.44], [-6.55, 8.65, 25.43], [-2.35, 6.56, 27.16], [-6.22, 6.63, 27.18], [-4.27, 4.63, 28.83], [-4.32, 10.29, 28.55], [-4.29, 7.46, 28.76], [4.37, 4.4, 7.65], [6.27, 8.73, 6.91], [2.46, 8.73, 6.91], [-2.16, 15.27, 8.49], [2.18, 6.55, 8.49], [4.37, 6.5, 10.09], [4.37, 10.94, 10.09], [4.36, 4.36, 11.62], [4.36, 8.72, 11.62], [6.54, 8.72, 13.16], [2.18, 8.72, 13.16], [6.54, 6.54, 14.71], [2.18, 6.54, 14.71], [4.36, 6.54, 16.25], [4.36, 10.9, 16.25], [4.36, 4.36, 17.79], [4.36, 8.72, 17.79], [6.54, 8.72, 19.33], [2.18, 8.72, 19.33], [6.54, 6.54, 20.87], [2.18, 6.54, 20.87], [4.36, 6.54, 22.41], [4.36, 10.9, 22.41], [4.36, 4.36, 23.95], [4.36, 8.72, 23.95], [6.57, 8.61, 25.5], [2.19, 8.71, 25.44], [6.42, 6.6, 27.38], [2.34, 6.58, 27.07], [4.11, 4.65, 28.65], [4.28, 10.27, 28.53], [4.3, 7.46, 28.76], [0.01, 8.76, 7.65], [1.92, 13.09, 6.91], [-1.9, 13.09, 6.91], [2.2, 10.91, 8.49], [-2.18, 10.91, 8.49], [0.01, 10.86, 10.09], [0.01, 15.3, 10.09], [0.0, 8.72, 11.62], [0.0, 13.08, 11.62], [2.18, 13.08, 13.16], [-2.18, 13.08, 13.16], [2.18, 10.9, 14.71], [-2.18, 10.9, 14.71], [0.0, 10.9, 16.25], [0.0, 15.26, 16.25], [0.0, 8.72, 17.79], [0.0, 13.08, 17.79], [2.18, 13.08, 19.33], [-2.18, 13.08, 19.33], [2.18, 10.9, 20.87], [-2.18, 10.9, 20.87], [0.0, 10.9, 22.41], [0.0, 15.26, 22.41], [0.0, 8.72, 23.95], [0.0, 13.08, 23.95], [2.2, 13.18, 25.55], [-2.2, 13.19, 25.55], [2.17, 10.91, 26.94], [-2.23, 10.86, 26.88], [-0.06, 10.78, 28.44], [0.24, 15.68, 28.62], [-1.25, 13.24, 28.96], [-4.38, 7.48, 41.16], [-4.38, 4.58, 41.17], [-5.84, 6.03, 39.08], [-2.93, 6.03, 39.14], [-4.38, 7.49, 37.06], [-4.38, 4.58, 37.06], [-5.84, 6.04, 35.02], [-2.96, 6.03, 35.01], [-4.41, 7.46, 32.94], [-4.39, 4.59, 32.93], [-5.94, 6.05, 30.82], [-2.97, 6.06, 30.91], [-1.48, 10.39, 41.16], [-1.47, 7.49, 41.17], [-2.93, 8.94, 39.08], [-0.02, 8.94, 39.14], [-1.48, 10.39, 37.06], [-1.47, 7.48, 37.06], [-2.94, 8.93, 35.0], [-0.02, 8.94, 35.01], [-1.5, 10.38, 32.98], [-1.52, 7.5, 32.98], [-2.95, 8.96, 30.89], [-0.03, 8.92, 31.03], [1.43, 13.3, 41.16], [1.43, 10.39, 41.17], [-0.02, 11.84, 39.08], [2.88, 11.84, 39.14], [1.43, 13.3, 37.06], [1.43, 10.39, 37.06], [-0.01, 11.85, 35.0], [2.91, 11.85, 35.01], [1.48, 13.31, 32.98], [1.47, 10.38, 32.97], [-0.0, 11.83, 31.09], [2.89, 11.88, 30.97], [-1.48, 4.58, 41.16], [-1.47, 1.67, 41.17], [-2.93, 3.12, 39.08], [-0.02, 3.12, 39.14], [-1.48, 4.58, 37.06], [-1.47, 1.67, 37.06], [-2.93, 3.11, 35.0], [-0.02, 3.12, 34.99], [-1.54, 4.57, 32.97], [-1.49, 1.64, 32.93], [-2.88, 3.06, 30.84], [0.02, 3.18, 31.13], [1.43, 7.48, 41.16], [1.43, 4.58, 41.17], [-0.02, 6.03, 39.08], [2.88, 6.03, 39.14], [1.43, 7.49, 37.06], [1.43, 4.58, 37.06], [-0.04, 6.03, 35.0], [2.89, 6.03, 35.02], [1.47, 7.5, 32.98], [1.48, 4.59, 33.03], [-0.03, 6.04, 31.14], [2.86, 6.08, 30.96], [4.34, 10.39, 41.16], [4.34, 7.49, 41.17], [2.88, 8.94, 39.08], [5.79, 8.94, 39.14], [4.34, 10.39, 37.06], [4.34, 7.48, 37.06], [2.9, 8.95, 35.0], [5.79, 8.93, 35.0], [4.35, 10.39, 32.93], [4.36, 7.47, 32.95], [2.91, 8.96, 30.89], [5.8, 8.86, 30.98], [1.43, 1.67, 41.16], [-7.29, 7.49, 41.17], [-0.02, 0.22, 39.08], [-5.84, 8.94, 39.14], [1.43, 1.67, 37.06], [-7.29, 7.48, 37.06], [-0.02, 0.22, 35.0], [-5.83, 8.93, 35.0], [1.45, 1.66, 32.93], [-7.28, 7.49, 32.95], [-0.02, 0.2, 30.86], [-5.84, 8.89, 31.0], [4.34, 4.58, 41.16], [-4.38, 10.39, 41.17], [2.88, 3.12, 39.08], [-2.93, 11.84, 39.14], [4.34, 4.58, 37.06], [-4.38, 10.39, 37.06], [2.89, 3.12, 35.01], [-2.93, 11.84, 35.02], [4.33, 4.59, 32.96], [-4.39, 10.38, 32.95], [2.92, 3.13, 30.89], [-2.89, 11.86, 31.02], [7.24, 7.48, 41.16], [-1.47, 13.3, 41.17], [5.79, 6.03, 39.08], [-0.02, 14.75, 39.14], [7.24, 7.49, 37.06], [-1.47, 13.3, 37.06], [5.79, 6.04, 35.03], [-0.02, 14.76, 35.0], [7.21, 7.48, 32.94], [-1.54, 13.28, 33.02], [5.76, 5.98, 30.83], [-0.07, 14.69, 31.14]], "largest_force_eV_per_A": 0.014}, "notes_on_the_results": {"warnings": ["Alone, the slab of AlSb has states deep in its gap, as a face that isn't fully reconstructed does. Its bare levels, the dipole and the work may therefore be far from a real surface's, and so may the line-up where the crystals hardly bond.", "The joined cell has rearranged, moving an atom of Sb in AlSb by 1.9 Å, and another search could end elsewhere.", "Alone, the slab of AlSb has rearranged, moving an atom of Al by 1.8 Å. Its bare levels are that slab's, and the work is measured against it."]}, "run_times": ["structure search with the learned potential PET-MAD and D3 (236 atoms): 585 s on 16 vCPUs (AMD EPYC).", "r²SCAN+rVV10 potentials and edges of a bulk crystal in our DFT code (2 atoms): 8 s on 16 vCPUs (AMD EPYC).", "HSE06 band edges of a bulk crystal in our DFT code (2 atoms): 15 s on 16 vCPUs (AMD EPYC).", "r²SCAN+rVV10 relaxation of a slab in our DFT code, 7 runs (108 to 236 atoms): 44 to 828 s each on 16 vCPUs (AMD EPYC, Intel Xeon).", "r²SCAN+rVV10 single point of a slab in our DFT code, 3 runs (236 atoms): 361 to 576 s each on 60 vCPUs (AMD EPYC).", "r²SCAN+rVV10 single point of a slab in our DFT code, 4 runs (108 to 128 atoms): 31 to 246 s each on 16 vCPUs (AMD EPYC)."]}